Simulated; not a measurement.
{"formula": "Sc2Ni2Rh4C", "space_group": "I4/mmm", "property": "magnetic ground state among collinear orders", "method": {"name": "r²SCAN", "program": "dft", "known_error": "On metals of V to Ni other than oxides and halides in our tests, it told rightly whether a magnet has a net moment or is an antiferromagnet in 82 of 96, made strong magnets' net moments 14% too large on average, and gave moments to 13 of 22 that have no magnetic order. Its competing phases and elements may have used any of our builds. Put on one zero, their energies agreed within 0.13 meV per atom in nine of ten, but about one magnetic run in fifty ended in another state."}, "notes": ["The moments are spins alone, and a site's is that within a sphere whose radius is about 0.4 of its atom's shortest bond.", "Moments that are too large can reverse the polarisation's sign, as they do in iron.", "In our tests r²SCAN made most magnetic metals' net moments too large, a few by over half. A weak moment can be several times too large, and even a large one may not be real."], "caution": "Some of these results are doubtful; see the notes after them.", "values": {"magnetic_order": "ferromagnetic", "kind_of_order_is_decided_in_this_method": true, "net_moment_μB_per_formula_unit": 1.27, "magnetisation_T": 0.13, "site_moments_μB": {"Sc": -0.05, "Ni": 0.41, "Rh": 0.17}, "spin_polarisation_at_fermi_level_percent": -57, "list_of_orders": [{"order": "parallel spins", "energy_meV_per_magnetic_atom": 0}, {"order": "spins opposed in all of the Ni–Ni pairs at 3.68 Å (no moment on Rh)", "energy_meV_per_magnetic_atom": 21}, {"order": "no moments", "energy_meV_per_magnetic_atom": 29}]}, "structure": {"cell": {"a": 5.628, "c": 7.484}, "sites": [["Sc", "4d", 0, 0.5, 0.25], ["Ni", "4e", 0, 0, 0.2546], ["Rh", "8h", 0.255, 0.255, 0], ["C", "2a", 0, 0, 0]], "relaxed_in": "r²SCAN", "starting_structure": "a guess, made by putting other elements into another crystal's structure, and relaxing or resizing it with learned potentials"}, "ground_state": {"method": "r²SCAN", "program": "dft", "energy_above_hull_meV_per_atom": 0}, "notes_on_the_results": {"notes": ["By their coarse meshes of k-points, the list's energies can be several meV off.", "The polarisation is averaged over about 0.1 eV, and is negative since it favours the minority spin.", "This is the lowest state found from 17 collinear starts. The list's distances and energies, per Ni, are from rougher runs with fewer k-points, on the structure relaxed from parallel spins. With the full k-points, and relaxed only where that promised a gain, the best other state lies 24 meV per Ni higher."]}}